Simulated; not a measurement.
{"subject": "Segregation of Sb to the Σ13 (510)[001] symmetric tilt boundary of Mo (bcc)", "series": ["Guests at the Σ13 (510)[001] symmetric tilt boundary of Mo (bcc), in which the guest changes", "Sb at the grain boundaries of Mo (bcc), in which the boundary changes", "Sb at the Σ13 (510)[001] symmetric tilt boundary of bcc metals, in which the host changes"], "method": "Plane-wave PAW r²SCAN, at a cutoff of 450 eV, with no spin–orbit coupling, zero-point energy or entropy. The periodic cell has 126 sites and one guest for every 0.76 nm² of the boundary, 9.3 Å from its images. Its size is fixed, and its second boundary, whose atoms are held, is 13.2 Å away. The learned potential PET-MAD proposed forms at the boundary from 22 starts. r²SCAN relaxed 6 of those forms, mostly the likeliest to be lowest. The perfect crystal, in a cell of 128 sites, was searched likewise. The starts had the guest both on sites and in holes, and an atom that it replaces goes to the perfect crystal. A guest beside a vacancy wasn't tried, and a large one may lie lower there. Relaxations ran to 0.015 eV/Å, looser than the program's default, on 6 k-points with a Gaussian smearing of 0.25 eV. Each energy is a single point on 30 k-points, at a smearing of 0.15 eV, with a search for lower electronic states, extrapolated to no smearing. In those the program solves a few k-points and interpolates to the rest, which isn't its default, and the search's trials take a coarser mesh. The other cells' meshes are about as dense. The other methods are such single points on r²SCAN's lowest structures, scaled to their own volume of Mo: PBEsol (300 eV, lengths × 0.9932) and RPBE (300 eV, lengths × 1.008). Neighbours are an element's atoms up to 1.25 times as far as its nearest. A segregation energy is a form's energy less that of the guest's lowest form in the perfect crystal, so a negative one means that the boundary binds it. Whether the guest would dissolve or precipitate isn't tested.", "known_errors": "In our tests on 14 cases in metals, twice the area moved the lowest segregation energy by 0.04 eV on average (6% of the mean size, and at most 0.20 eV), and the change in the work of separation by 0.05 eV on average (5% of the mean size, and at most 0.39 eV). Harder searches on other potentials found a form over 0.05 eV lower, in the bulk or at the boundary, in none of 40 random cases, and on the faces in 1 of 40.", "lab_check": "This sort missed its lab check, of segregation energies in metals. Differences between guests' enthalpies in one metal were off by 0.43 eV, or 139% of their measured size. The median of three of our higher-energy boundaries stood for a polycrystal. Ours is the lowest site's energy at 0 K, while a measurement is made hot, and averages over many sites.", "clean_boundary": {"method": "r²SCAN", "crystal": "bcc", "sigma": 13, "disorientation_deg": 22.62, "energy_J_m2": 1.951, "excess_volume_A": 0.21, "work_of_separation_J_m2": 4.9, "roomiest_hole_radius_A": 2.31, "roomiest_hole_radius_in_the_bulk_A": 1.76, "repeat_in_coincidence_cells": 1, "found_by": "A search of 3,068 trials on interatomic potentials, ranked by the learned PET-MAD, varied the grains' slide, the boundary's number of atoms and its repeat, at the crystal's composition. r²SCAN relaxed the lowest candidates, and this is the lowest of those that ended soundly, or the simplest that ties with it."}, "in_the_perfect_crystal": [{"form": "in place of Mo", "r²SCAN": {"site_without_the_guest": {"neighbours": "14 Mo at a mean 2.91 Å", "Voronoi_volume_A3": 15.6}, "guest_to_neighbours_A": {"Mo": [2.79, 2.79, 2.79, 2.79, 2.8, 2.8, 2.8, 2.8, 3.15, 3.15, 3.15, 3.15, 3.15, 3.15]}, "guest_Voronoi_volume_A3": 16.5, "largest_move_of_the_host_A": 0.07, "guest_Bader_charge_e": -0.5}}], "at_the_boundary": [{"form": "in place of Mo, on the plane (the roomiest site)", "such_places_per_nm2": 3.95, "r²SCAN": {"site_without_the_guest": {"neighbours": "15 Mo at a mean 3.09 Å", "Voronoi_volume_A3": 18.9}, "guest_to_neighbours_A": {"Mo": [2.97, 2.97, 2.98, 2.98, 3.04, 3.04, 3.04, 3.04, 3.16, 3.16, 3.16, 3.16, 3.31, 3.6, 3.6]}, "guest_Voronoi_volume_A3": 20.2, "largest_move_of_the_host_A": 0.12, "guest_Bader_charge_e": -0.46, "segregation_energy_eV": -1.1}}, {"form": "in place of Mo, 2.2 Å from the plane", "such_places_per_nm2": 7.9, "r²SCAN": {"site_without_the_guest": {"neighbours": "12 Mo at a mean 2.89 Å", "Voronoi_volume_A3": 16.5}, "guest_to_neighbours_A": {"Mo": [2.71, 2.71, 2.78, 2.79, 2.86, 2.93, 2.94, 3.08, 3.08, 3.16, 3.16]}, "guest_Voronoi_volume_A3": 18.1, "largest_move_of_the_host_A": 0.22, "guest_Bader_charge_e": -0.56, "segregation_energy_eV": -0.86}}, {"form": "in place of Mo, 1.3 Å from the plane", "such_places_per_nm2": 7.9, "r²SCAN": {"site_without_the_guest": {"neighbours": "10 Mo at a mean 2.78 Å", "Voronoi_volume_A3": 16.1}, "guest_to_neighbours_A": {"Mo": [2.59, 2.69, 2.69, 2.77, 2.77, 2.82, 2.82, 2.95, 3.17, 3.18]}, "guest_Voronoi_volume_A3": 17.4, "largest_move_of_the_host_A": 0.15, "guest_Bader_charge_e": -0.49, "segregation_energy_eV": -0.74}}, {"form": "in place of Mo, 1.6 Å from the plane", "such_places_per_nm2": 7.9, "r²SCAN": {"site_without_the_guest": {"neighbours": "14 Mo at a mean 2.93 Å", "Voronoi_volume_A3": 16.0}, "guest_to_neighbours_A": {"Mo": [2.73, 2.73, 2.78, 2.79, 2.88, 2.93, 2.93, 3.01, 3.02, 3.16, 3.16, 3.17, 3.35]}, "guest_Voronoi_volume_A3": 17.4, "largest_move_of_the_host_A": 0.25, "guest_Bader_charge_e": -0.51, "segregation_energy_eV": -0.37}}, {"form": "in place of Mo, on the plane (the tightest site)", "such_places_per_nm2": 3.95, "r²SCAN": {"site_without_the_guest": {"neighbours": "13 Mo at a mean 2.84 Å", "Voronoi_volume_A3": 15.0}, "guest_to_neighbours_A": {"Mo": [2.71, 2.71, 2.71, 2.71, 2.78, 2.78, 2.79, 2.79, 2.98, 2.98, 3.18, 3.18, 3.2]}, "guest_Voronoi_volume_A3": 15.9, "largest_move_of_the_host_A": 0.08, "guest_Bader_charge_e": -0.5, "segregation_energy_eV": -0.19}}, {"form": "in place of Mo, 3.0 Å from the plane", "such_places_per_nm2": 7.9, "r²SCAN": {"site_without_the_guest": {"neighbours": "14 Mo at a mean 2.90 Å", "Voronoi_volume_A3": 15.4}, "guest_to_neighbours_A": {"Mo": [2.74, 2.74, 2.76, 2.76, 2.83, 2.84, 2.84, 2.84, 2.95, 3.05, 3.12, 3.17, 3.17, 3.34]}, "guest_Voronoi_volume_A3": 16.3, "largest_move_of_the_host_A": 0.1, "guest_Bader_charge_e": -0.51, "segregation_energy_eV": 0.08}}], "lowest_form": {"segregation_energy_eV": {"r²SCAN": -1.1, "PBEsol": -1.11, "RPBE": -1.1}, "agreement": "The methods agree on the sign. In r²SCAN, PBEsol and RPBE the boundary binds the guest. They span 0.01 eV, or 1% of the largest."}, "cohesion": {"method": "The cell is parted at the weakest cut that was found for the clean boundary (others may be as weak) by 13 Å of vacuum, with a dipole correction, and relaxed. The change in the work of separation is the guest's energy on the faces less that in its lowest form at the boundary (Rice and Wang's measure), so a positive one strengthens it and a negative one embrittles it. This is ideal brittle parting, with no plasticity, and it matters only as far as the guest gathers there. r²SCAN relaxed 4 of the potential's forms on the faces.", "lab_check": "This sort passed its lab check, of the sign of a guest's effect on cohesion in metals. Most of those measurements are loose, and the size of the change is unchecked.", "with_the_guest_in_its_lowest_form_on_or_just_under_either_face": {"form": "added, 0.9 Å beyond the outermost plane of a face", "r²SCAN": {"guest_to_neighbours_A": {"Mo": [2.82, 2.82, 2.84, 2.84, 3.07, 3.17]}, "largest_move_of_the_host_A": 0.09, "guest_Bader_charge_e": -0.59, "change_in_work_function_eV": 0.16, "segregation_energy_eV": -3.52}, "change_in_work_of_separation_eV_per_guest": {"r²SCAN": -2.41, "PBEsol": -2.22, "RPBE": -2.23}, "at_this_coverage": {"r²SCAN": {"J_m2": -0.51, "percent_of_the_clean_work": -10.4}}, "agreement": "The methods agree on the sign. In r²SCAN, PBEsol and RPBE it lowers the work of separation of the boundary. They span 0.19 eV, or 8% of the largest."}, "with_the_guest_left_where_that_cut_finds_it": {"form": "in place of Mo, in the outermost plane of a face", "r²SCAN": {"site_without_the_guest": {"neighbours": "9 Mo at a mean 2.90 Å"}, "guest_off_that_site_A": 0.53, "guest_to_neighbours_A": {"Mo": [2.91, 2.91, 2.97, 2.97, 3.13, 3.17, 3.17, 3.29, 3.46]}, "largest_move_of_the_host_A": 0.07, "guest_Bader_charge_e": -0.52, "change_in_work_function_eV": 0.02, "segregation_energy_eV": -3.18}, "change_in_work_of_separation_eV_per_guest": {"r²SCAN": -2.07, "PBEsol": -1.91, "RPBE": -1.9}, "at_this_coverage": {"r²SCAN": {"J_m2": -0.44, "percent_of_the_clean_work": -8.9}}, "agreement": "The methods agree on the sign. In r²SCAN, PBEsol and RPBE it lowers the work of this parting, which isn't the easiest. They span 0.17 eV, or 8% of the largest."}}, "structure": {"about": "The lowest form at the boundary, relaxed in r²SCAN, in Å, from the guest outwards. The boundary is normal to z.", "cell": [[4.726, 8.033, 0.0], [-4.726, 8.033, 0.0], [0.0, 0.0, 26.383]], "atoms": "Sb 0.00 0.00 0.00; Mo 1.58 1.01 -2.30; Mo -1.59 1.01 2.30; Mo 1.60 1.01 2.30; Mo -1.60 1.01 -2.30; Mo 1.59 -1.99 -1.66; Mo -1.59 -1.99 1.65; Mo 1.60 -1.99 1.65; Mo -1.60 -1.99 -1.65; Mo 0.01 2.88 1.30; Mo -0.01 2.88 -1.30; Mo 3.15 -0.20 0.00; Mo -3.16 -0.21 0.00; Mo 0.00 -3.31 0.00; Mo 0.00 -0.81 3.51; Mo -0.01 -0.81 -3.51; Mo 3.15 -0.79 -3.49; Mo -3.16 -0.79 3.49; Mo 3.16 -0.79 3.49; Mo -3.16 -0.79 -3.49; Mo -0.01 2.27 -4.21; Mo 0.00 2.27 4.21; Mo -0.01 -3.88 -2.99; Mo 0.00 -3.88 2.99; Mo 1.58 4.67 0.00; Mo -1.59 4.67 0.00; Mo 1.57 4.17 -2.98; Mo -1.57 4.17 2.98; Mo 1.58 4.17 2.98; Mo -1.58 4.17 -2.98; Mo 1.55 -5.19 -1.26; Mo -1.56 -5.19 1.26; Mo 1.58 -5.19 1.26; Mo -1.58 -5.19 -1.26; Mo 1.57 0.44 -5.37; Mo -1.58 0.44 5.37; Mo 1.58 0.44 5.38; Mo -1.59 0.44 -5.37; Mo 1.57 -2.64 -4.77; Mo -1.58 -2.64 4.77; Mo 1.58 -2.64 4.77; Mo -1.58 -2.64 -4.77; Mo 3.14 2.28 -4.18; Mo -3.15 2.28 4.18; Mo -3.16 2.28 -4.18; Mo 3.15 2.28 4.18; Mo 0.00 6.05 -1.60; Mo 0.00 6.05 1.60; Mo -0.01 -1.41 -6.61; Mo 0.00 -1.41 6.61; Mo 1.57 3.54 -6.00; Mo -1.58 3.54 6.00; Mo 1.58 3.54 6.00; Mo -1.58 3.54 -6.00; Mo -0.01 5.40 -4.75; Mo 0.00 5.40 4.76; Mo 0.01 -7.05 2.21; Mo -0.01 -7.05 -2.21; Mo -0.01 1.68 -7.22; Mo 0.00 1.68 7.23; Mo 3.15 -1.41 -6.62; Mo -3.15 -1.41 6.62; Mo 3.15 -1.41 6.62; Mo -3.16 -1.41 -6.62; Mo 0.00 -4.49 6.01; Mo -0.01 -4.49 -6.01; Mo 3.15 1.68 -7.21; Mo -3.15 1.68 7.21; Mo 3.15 1.68 7.21; Mo -3.16 1.68 -7.21; Mo 1.57 -0.19 -8.47; Mo -1.58 -0.19 8.47; Mo 1.58 -0.19 8.47; Mo -1.58 -0.19 -8.47; Mo 1.57 -3.26 -7.88; Mo -1.58 -3.26 -7.88; Mo -1.57 -3.26 7.88; Mo 1.58 -3.26 7.88; Mo 0.00 4.77 -7.88; Mo 0.00 4.77 7.88; Mo -0.01 -7.59 -5.35; Mo 0.00 -7.59 5.35; Mo 1.57 2.94 -9.03; Mo 1.58 2.94 9.03; Mo -1.58 2.94 9.03; Mo -1.58 2.94 -9.03; Mo 0.00 -2.03 -9.75; Mo 0.00 -2.03 9.75; Mo 0.00 1.05 -10.22; Mo 0.00 1.05 10.22; Mo 0.00 -5.09 9.03; Mo 0.00 -5.10 -9.03; Mo 3.15 -2.03 -9.75; Mo 3.15 -2.03 9.75; Mo -3.15 -2.03 9.75; Mo -3.16 -2.03 -9.75; Mo 3.15 1.05 -10.22; Mo 3.15 1.05 10.22; Mo -3.15 1.05 10.22; Mo -3.16 1.05 -10.22; Mo 0.00 7.85 8.46; Mo 0.00 7.85 -8.46; Mo 1.57 -0.83 11.59; Mo 1.57 -0.83 -11.59; Mo -1.58 -0.83 11.59; Mo -1.58 -0.83 -11.59; Mo -1.58 -3.81 -11.01; Mo 1.57 -3.81 -11.01; Mo -1.58 -3.81 11.01; Mo 1.57 -3.81 11.01; Mo 0.00 4.22 -11.01; Mo 0.00 4.22 11.01; Mo 1.57 2.37 11.92; Mo 1.57 2.37 -11.92; Mo -1.58 2.37 11.92; Mo -1.58 2.37 -11.92; Mo 0.00 -5.67 11.92; Mo 0.00 -5.67 -11.92; Mo 0.00 0.53 -13.19; Mo 0.00 -2.62 -13.19; Mo 3.15 0.53 -13.19; Mo -3.15 0.53 -13.19; Mo 0.00 7.20 11.59; Mo 0.00 7.20 -11.59; Mo 3.15 -2.62 -13.19; Mo -3.15 -2.62 -13.19"}, "run_times": ["relaxations with the learned potential PET-MAD, which propose the guest's sites, 3 runs (126 to 128 atoms): 89 to 171 s each on 16 vCPUs (AMD EPYC, Intel Xeon).", "r²SCAN relaxation, 12 runs (126 to 129 atoms): 177 to 589 s each on 8 vCPUs (AMD EPYC, Intel Xeon).", "r²SCAN single point, with a search for lower electronic states, in the DFT code, 8 runs (126 to 128 atoms): 340 to 1,198 s each on 16 vCPUs (AMD EPYC, Intel Xeon).", "PBEsol stresses of the perfect crystal, for its lattice, in the DFT code (1 atoms): 5 s on 16 vCPUs (AMD EPYC).", "PBEsol single point, with a search for lower electronic states, in the DFT code, 2 runs (128 atoms): 144 to 283 s each on 16 vCPUs (AMD EPYC, Intel Xeon).", "RPBE stresses of the perfect crystal, for its lattice, in the DFT code (1 atoms): 4 s on 16 vCPUs (AMD EPYC).", "RPBE single point, with a search for lower electronic states, in the DFT code, 2 runs (128 atoms): 100 to 684 s each on 16 vCPUs (AMD EPYC, Intel Xeon).", "r²SCAN single point, with a search for lower electronic states, in the DFT code, 2 runs (126 atoms): 40 to 65 s each on one H200.", "PBEsol single point, with a search for lower electronic states, in the DFT code, 3 runs (126 to 127 atoms): 21 to 28 s each on one H100.", "PBEsol single point, with a search for lower electronic states, in the DFT code, 2 runs (126 atoms): 19 to 23 s each on one H200.", "RPBE single point, with a search for lower electronic states, in the DFT code, 3 runs (126 to 127 atoms): 24 to 32 s each on one H100.", "RPBE single point, with a search for lower electronic states, in the DFT code, 2 runs (126 atoms): 24 to 25 s each on one H200.", "r²SCAN relaxation (126 atoms): 16 s on one H200.", "r²SCAN relaxation, 6 runs (126 to 127 atoms): 18 to 30 s each on one H100.", "r²SCAN single point, with a search for lower electronic states, in the DFT code, 3 runs (126 to 127 atoms): 76 to 80 s each on one H100."]}